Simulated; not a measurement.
{"material": "I4/mmm Pt₂Si(112) on I4/mmm Bi₂O₂Se(103)", "family": "metals on semiconductors and insulators", "design": {"substrate": "Bi2O2Se", "film": "Pt2Si", "fit": 1}, "method": "One abrupt interface between two stoichiometric slabs in vacuum, at 0 K, with the film strained to the substrate. Indices are on the axes of each space group's standard setting. Each crystal was relaxed beforehand in r²SCAN+rVV10 in VASP. The learned potential PET-MAD ranked its faces and endings, and with D3 chose the arrangement, and but for magnetic metals and some other magnets set the film's thinning and inner displacements and each slab's far face, which DFT holds as they are. r²SCAN+rVV10 in our DFT code (PAW, 480 eV, dipole correction) relaxed up to 6 Å on each side of the interface, and the same atoms of each slab alone, for up to three pairs of endings. The values are those of the pair with the highest work of separation less the cost of its two cuts, which is the potential's less what the bare slabs gain in DFT. Band edges are those of the unstrained bulk crystals in HSE06, plus any spin–orbit shift, lined up by the atoms' potentials in each slab's middle, and followed to the interface along any field there. The spin–orbit shifts of Bi₂O₂Se are HSE06's own, on that build. They're how far the whole zone's edges move, against the mean potential, when the coupling is turned on.", "check_against_measurements": {"summary": "The barriers were compared with published measurements on 249 pairs, whatever face was measured and with a pair's two barriers related by its measured gap, and were 0.45 eV off for electrons and 0.53 for holes (root mean square), with the largest misses on wide gaps. Their differences between two substrates under one metal beat predicting none, though for electrons only narrowly without the gaps of over 5 eV, but those between two metals on one substrate didn't: they were 0.44 eV off against 0.38, though 70% of those measured at 0.2 eV or more had the right sign. The works were compared with those of 62 pairs, mostly from liquid drops on ceramics or glass and then raised by 28% (the median by which the solid metals' calculated surface energies exceed their liquids' measured surface tensions), and were 0.76 J/m² too high on average, most of all on nitrides, SiC and diamond, and their differences were worse than predicting none (1.04 against 0.54 J/m²). The dipole is unchecked. Where two metals' barriers were calculated to differ by 0.65 eV or more, the measured difference was typically a third of that, so a ranking of metals is the calculation's, and may not hold in real contacts. The 25 electron barriers that were calculated at 0.6 eV or less, with 1.5 eV or more for holes, were 0.5 eV too low on average. About a fifth of the library was added after this comparison: most of its magnets, ordered alloys and semimetals, every crystal of over 24 atoms, and those with Pr, Nd or a noble gas. Eleven electron barriers with those metals, seven of them Cr's, were then 0.77 eV off, or 0.43 without Cr on BN, which was 2.2 eV too low. Three more were stopped unfinished.", "properties": {"electron barrier": {"bar": "missed, with an error in a change of substrate of 0.63 eV, against a bar of 0.40 and 1.31 for predicting no change", "least_change_taken_as_resolved": "0.65 eV"}, "hole barrier": {"bar": "missed, with an error in a change of substrate of 0.80 eV, against a bar of 0.40 and 1.71 for predicting no change", "least_change_taken_as_resolved": "0.8 eV"}}, "failed": {"a barrier's change between two metals on one substrate": "an error of 0.44 eV, against a bar of 0.40 and 0.38 for predicting no change", "work of separation": "an error in a change of 1.04 J/m², against a bar of 0.45 and 0.54 for predicting no change"}}, "known_limit": "Against measurements of liquid metals on crystals with a gap, this method's works of separation did worse than predicting no change. They are those of ideal, clean faces, and can be many times the measured ones, above all on diamond, SiC and nitrides. Our DFT code often warns that a k-mesh, which is shifted off Γ, lacks the crystal's symmetry. For 107 bulk crystals with that warning, the HSE06 gaps were within 0.1 eV of VASP's. Its effect on the slabs is untested.", "warnings": ["Nothing tests how far the two crystals would react in time, or whether this interface could be grown. Other faces, endings or oxygen contents can give very different values."], "caution": "Some of these results are doubtful; see the notes after them.", "substrate": {"formula": "Bi2O2Se", "space_group": "I4/mmm", "lattice_lengths_A": [3.884, 3.884, 12.224], "face": "(103)", "cells_in_the_ending": 1, "outer_planes_before_relaxing": "O, BiSe at 0.6 Å, Bi at 0.9 Å, O at 1.4 Å", "on_the_relaxed_bare_face": "each element's outermost atom lies at a depth of 0.0 Å for O, 0.6 Å for Bi and 0.8 Å for Se", "hse06_gap_eV": 0.86, "r2scan_rvv10_gap_without_spin_orbit_coupling_eV": 0.85, "spin_orbit_coupling_included": true, "bare_ionisation_energy_eV": 5.48, "bare_electron_affinity_eV": 4.62}, "film": {"formula": "Pt2Si", "space_group": "I4/mmm", "lattice_lengths_A": [3.938, 3.938, 5.954], "face": "(112)", "cells_in_the_ending": 1, "outer_planes_before_relaxing": "Pt₂Si, Pt₂Si at 2.0 Å", "on_the_relaxed_bare_face": "each element's outermost atom lies at a depth of 0.0 Å for Si and 0.1 Å for Pt", "note": "The lattice lengths are the unstrained crystal's, and the bare levels the strained film's.", "bare_work_function_eV": 5.41}, "fit": "3 cells of Pt₂Si(112) on 2 of Bi₂O₂Se(103), with [11-1] along [010], in 65.6 Å² and 134 atoms; the film is strained by +1.1% and −4.7% in the plane and +2.3% along its normal", "values": {"electron_barrier_eV": null, "hole_barrier_eV": null, "work_of_separation_J_per_m2": 1.29, "shortest_distance_across_A": 1.74, "interface_dipole_eV": null}, "standard_errors": {"electron_barrier_eV": null, "hole_barrier_eV": null, "interface_dipole_eV": null}, "definitions": {"electron_barrier_eV": "The substrate's conduction edge less the Fermi level.", "hole_barrier_eV": "The Fermi level less the substrate's valence edge.", "work_of_separation_J_per_m2": "The energy to part the interface into two relaxed slabs, with the film still strained.", "shortest_distance_across_A": "The shortest distance between an atom of the substrate and one of the film.", "interface_dipole_eV": "How far joining raises the film's levels against the substrate's, from where a common vacuum level puts them.", "standard_errors": "Rough allowances for tied endings, a field in a slab, charge in r²SCAN's bands or a semimetal's gap on the k-mesh. They aren't statistical, and leave out the method's own error."}, "search": ["the learned potential PET-MAD, with D3's dispersion, relaxed 32 placings, and has a work of separation of 1.33 J/m² for this one", "Bi₂O₂Se ends, before relaxing and in one cell of its face, in O, BiSe at 0.6 Å, Bi at 0.9 Å, O at 1.4 Å", "Pt₂Si ends, before relaxing and in one cell of its face, in Pt₂Si, Pt₂Si at 2.0 Å"], "other_endings": [], "bonding": "shortest distance across 1.74 Å (Si–O, the film's atom first); contacts within 1.17 times their covalent radii and 0.7 Å of both atoms' shortest: Si–O 1.5 per nm² at 1.74 Å, Pt–O 1.5 per nm² at 2.26 Å, Pt–Se 3.0 per nm² at 2.59–2.71 Å, Si–Se 1.5 per nm² at 2.66 Å, Pt–Bi 4.6 per nm² at 2.80–2.88 Å", "structure": {"cell_A": [[3.884, 0.0, 0.0], [0.0, 16.889, 0.0], [0.0, 0.0, 48.0]], "symbols": "O Bi Se Bi O O Bi Se Bi O O Bi Se Bi O O Bi Se Bi O O Bi Se Bi O O Bi Se Bi O O Bi Se Bi O O Bi Se Bi O O Bi Se Bi O O Bi Se Bi O O Bi Se Bi O O Bi Se Bi O O Bi Se Bi O O Bi Se Bi O O Bi Se Bi O O Bi Se Bi O Pt Pt Si Pt Pt Si Pt Pt Si Pt Pt Si Pt Pt Si Pt Pt Si Pt Pt Si Pt Pt Si Pt Pt Si Pt Pt Si Pt Pt Si Pt Pt Si Pt Pt Si Pt Pt Si Pt Pt Si Pt Pt Si Pt Pt Si Pt Pt Si", "substrate_atoms": 80, "positions_from_the_learned_potential_A": [[1.91, 6.69, 7.32], [1.92, 4.45, 7.85], [3.87, 1.99, 8.12], [3.8, 7.52, 8.16], [3.86, 5.38, 8.66], [1.93, 4.14, 10.05], [1.94, 1.85, 10.45], [1.97, 7.63, 10.68], [3.87, 4.98, 11.0], [3.88, 2.8, 11.47], [1.94, 1.41, 12.83], [3.88, 7.6, 13.37], [1.94, 4.96, 13.53], [3.88, 2.32, 13.7], [3.88, 0.07, 14.24], [3.88, 7.17, 15.64], [3.88, 4.92, 16.18], [1.94, 2.28, 16.35], [1.94, 8.08, 16.51], [1.94, 5.83, 17.05], [3.88, 4.49, 18.46], [3.88, 2.24, 18.99], [3.88, 8.04, 19.16], [1.94, 5.4, 19.33], [1.94, 3.15, 19.86], [3.88, 1.81, 21.27], [1.94, 8.0, 21.8], [3.88, 5.36, 21.97], [1.94, 2.72, 22.14], [1.94, 0.47, 22.67], [1.97, 7.62, 24.08], [2.02, 5.38, 24.53], [0.01, 2.66, 24.82], [1.91, 16.88, 24.88], [0.06, 6.26, 25.36], [2.08, 4.82, 26.85], [2.13, 2.63, 27.28], [3.83, 16.84, 27.67], [0.07, 5.74, 27.71], [0.12, 3.4, 28.22], [3.86, 15.13, 7.32], [3.86, 12.89, 7.85], [1.93, 10.44, 8.12], [1.86, 15.97, 8.16], [1.92, 13.82, 8.66], [3.88, 12.58, 10.05], [3.88, 10.29, 10.45], [0.03, 16.08, 10.68], [1.93, 13.43, 11.0], [1.93, 11.24, 11.47], [3.88, 9.85, 12.83], [1.94, 16.04, 13.37], [3.88, 13.4, 13.53], [1.94, 10.76, 13.7], [1.94, 8.51, 14.24], [1.94, 15.61, 15.64], [1.94, 13.36, 16.18], [3.88, 10.72, 16.35], [3.88, 16.53, 16.51], [3.88, 14.27, 17.05], [1.94, 12.93, 18.46], [1.94, 10.68, 18.99], [1.94, 16.49, 19.16], [3.88, 13.85, 19.33], [3.88, 11.59, 19.86], [1.94, 10.25, 21.27], [3.88, 16.44, 21.8], [1.94, 13.81, 21.97], [3.88, 11.17, 22.14], [3.88, 8.91, 22.67], [3.86, 16.03, 24.08], [3.82, 13.71, 24.71], [1.92, 11.05, 24.88], [0.0, 8.55, 24.93], [1.89, 14.71, 25.42], [3.75, 13.37, 26.9], [3.69, 11.19, 27.61], [2.35, 8.3, 27.94], [2.06, 14.56, 27.85], [1.76, 12.16, 28.32], [1.67, 16.75, 40.59], [1.67, 13.96, 40.6], [3.61, 15.36, 40.68], [3.6, 13.96, 38.55], [3.6, 16.75, 38.55], [1.66, 1.28, 38.66], [1.64, 16.78, 36.52], [1.65, 13.93, 36.52], [3.58, 15.36, 36.53], [3.57, 13.98, 34.46], [3.6, 16.73, 34.45], [1.65, 1.27, 34.47], [1.63, 16.77, 32.39], [1.62, 13.94, 32.43], [3.57, 15.36, 32.28], [3.57, 13.91, 30.37], [3.39, 16.79, 30.2], [1.42, 1.33, 30.47], [1.67, 11.12, 40.59], [1.67, 8.33, 40.6], [3.61, 9.73, 40.68], [3.6, 8.33, 38.55], [3.6, 11.12, 38.55], [1.66, 12.54, 38.66], [1.64, 11.15, 36.52], [1.65, 8.3, 36.52], [3.58, 9.73, 36.53], [3.54, 8.35, 34.48], [3.58, 11.13, 34.5], [1.64, 12.56, 34.46], [1.63, 11.16, 32.49], [1.56, 8.31, 32.45], [3.54, 9.73, 32.41], [3.55, 8.42, 30.3], [3.6, 11.16, 30.48], [1.65, 12.43, 30.02], [1.67, 5.49, 40.59], [1.67, 2.7, 40.6], [3.61, 4.1, 40.68], [3.6, 2.7, 38.55], [3.6, 5.49, 38.55], [1.66, 6.91, 38.66], [1.64, 5.53, 36.52], [1.65, 2.67, 36.52], [3.58, 4.1, 36.53], [3.6, 2.7, 34.48], [3.56, 5.48, 34.5], [1.61, 6.91, 34.49], [1.61, 5.5, 32.51], [1.62, 2.68, 32.44], [3.56, 4.08, 32.37], [3.3, 2.84, 30.23], [3.53, 5.64, 30.5], [1.61, 6.99, 30.44]], "relaxed_positions_A": [[1.91, 6.69, 7.32], [1.92, 4.45, 7.85], [3.87, 1.99, 8.12], [3.8, 7.52, 8.16], [3.86, 5.38, 8.66], [1.93, 4.14, 10.05], [1.94, 1.85, 10.45], [1.97, 7.63, 10.68], [3.87, 4.98, 11.0], [3.88, 2.8, 11.47], [1.94, 1.41, 12.83], [3.88, 7.6, 13.37], [1.94, 4.96, 13.53], [3.88, 2.32, 13.7], [3.88, 0.07, 14.24], [3.88, 7.17, 15.64], [3.88, 4.92, 16.18], [1.94, 2.28, 16.35], [1.94, 8.08, 16.51], [1.94, 5.83, 17.05], [3.88, 4.49, 18.46], [3.88, 2.24, 18.99], [3.88, 8.04, 19.16], [1.94, 5.4, 19.33], [1.94, 3.15, 19.86], [3.88, 1.81, 21.27], [1.94, 8.0, 21.8], [3.88, 5.36, 21.97], [1.94, 2.72, 22.14], [1.94, 0.47, 22.67], [1.95, 7.65, 24.08], [1.97, 5.41, 24.58], [0.01, 2.69, 24.85], [1.92, 16.85, 24.89], [0.02, 6.29, 25.36], [2.01, 4.86, 26.86], [2.09, 2.68, 27.28], [3.85, 16.89, 27.71], [0.0, 5.78, 27.78], [0.07, 3.45, 28.24], [3.86, 15.13, 7.32], [3.86, 12.89, 7.85], [1.93, 10.44, 8.12], [1.86, 15.97, 8.16], [1.92, 13.82, 8.66], [3.88, 12.58, 10.05], [3.88, 10.29, 10.45], [0.03, 16.08, 10.68], [1.93, 13.43, 11.0], [1.93, 11.24, 11.47], [3.88, 9.85, 12.83], [1.94, 16.04, 13.37], [3.88, 13.4, 13.53], [1.94, 10.76, 13.7], [1.94, 8.51, 14.24], [1.94, 15.61, 15.64], [1.94, 13.36, 16.18], [3.88, 10.72, 16.35], [3.88, 16.53, 16.51], [3.88, 14.27, 17.05], [1.94, 12.93, 18.46], [1.94, 10.68, 18.99], [1.94, 16.49, 19.16], [3.88, 13.85, 19.33], [3.88, 11.59, 19.86], [1.94, 10.25, 21.27], [3.88, 16.44, 21.8], [1.94, 13.81, 21.97], [3.88, 11.17, 22.14], [3.88, 8.91, 22.67], [3.86, 16.03, 24.07], [3.83, 13.69, 24.76], [1.92, 11.04, 24.8], [-0.0, 8.58, 24.91], [1.91, 14.7, 25.42], [3.74, 13.33, 26.92], [3.73, 11.19, 27.72], [2.16, 8.3, 28.09], [2.19, 14.6, 27.97], [1.77, 12.17, 28.36], [1.67, 16.75, 40.64], [1.67, 13.96, 40.64], [3.61, 15.36, 40.73], [3.61, 13.96, 38.6], [3.61, 16.75, 38.6], [1.66, 1.28, 38.7], [1.65, 16.78, 36.57], [1.65, 13.93, 36.57], [3.59, 15.35, 36.58], [3.59, 13.98, 34.51], [3.6, 16.74, 34.48], [1.66, 1.26, 34.5], [1.66, 16.77, 32.42], [1.65, 13.93, 32.45], [3.6, 15.35, 32.34], [3.61, 13.94, 30.38], [3.58, 16.81, 30.28], [1.62, 1.35, 30.49], [1.67, 11.12, 40.64], [1.67, 8.33, 40.64], [3.61, 9.73, 40.73], [3.61, 8.33, 38.6], [3.61, 11.12, 38.6], [1.66, 12.54, 38.7], [1.65, 11.15, 36.57], [1.65, 8.3, 36.57], [3.59, 9.73, 36.58], [3.57, 8.34, 34.52], [3.6, 11.13, 34.55], [1.66, 12.56, 34.5], [1.67, 11.16, 32.53], [1.62, 8.31, 32.46], [3.59, 9.74, 32.47], [3.62, 8.48, 30.36], [3.63, 11.2, 30.54], [1.69, 12.46, 30.08], [1.67, 5.49, 40.64], [1.67, 2.7, 40.64], [3.61, 4.1, 40.73], [3.61, 2.7, 38.6], [3.61, 5.49, 38.6], [1.66, 6.91, 38.7], [1.65, 5.52, 36.57], [1.65, 2.67, 36.57], [3.59, 4.1, 36.58], [3.6, 2.7, 34.51], [3.59, 5.49, 34.54], [1.64, 6.92, 34.52], [1.65, 5.52, 32.53], [1.65, 2.7, 32.48], [3.59, 4.11, 32.45], [3.51, 2.85, 30.37], [3.59, 5.69, 30.56], [1.67, 7.03, 30.37]], "largest_force_eV_per_A": 0.032}, "notes_on_the_results": {"warnings": ["The Fermi level has reached r²SCAN's own conduction band, whose carriers hold it back, so the barriers are less sure. The edges are read just behind the relaxed atoms.", "The comparison with measurements had no search of the whole zone, and took every spin–orbit shift from r²SCAN, so it doesn't test how the edges of Bi₂O₂Se are found here."], "why_null": "Values of electron_barrier_eV, hole_barrier_eV and interface_dipole_eV that aren't known to be sound are left out."}, "run_times": ["structure search with the learned potential PET-MAD and D3 (134 atoms): 257 s on 16 vCPUs (Intel Xeon).", "r²SCAN+rVV10 potentials and edges of a bulk crystal in our DFT code (5 atoms): 5 s on 16 vCPUs (AMD EPYC).", "HSE06 band edges of a bulk crystal in our DFT code (5 atoms): 6 s on 16 vCPUs (AMD EPYC).", "r²SCAN+rVV10 relaxation of a slab in our DFT code, 3 runs (54 to 134 atoms): 188 to 821 s each on 16 vCPUs (Intel Xeon).", "r²SCAN+rVV10 single point of a slab in our DFT code, 3 runs (54 to 134 atoms): 44 to 278 s each on 16 vCPUs (AMD EPYC, Intel Xeon).", "HSE06 band edges of Bi₂O₂Se, at listed points and over the zone, in our DFT code (5 atoms): 14 s on 16 vCPUs (AMD EPYC).", "HSE06 band edges of Bi₂O₂Se over the zone, without and with spin–orbit coupling, each started from r²SCAN, in our DFT code (5 atoms): 34 s on 16 vCPUs (Intel Xeon)."]}